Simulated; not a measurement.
{"formula": "Zr2NiN", "space_group": "Cmcm", "property": "Bader charges", "method": {"name": "r²SCAN, with Bader's analysis of the density", "program": "our DFT code", "known_error": "In our tests on over 100 crystals, our DFT code's and VASP's mean charges of an element differed by 0.01 e in the median, and by about 0.3 e at most, in perchlorates, where our DFT code's match a calculation with all the electrons."}, "notes": ["Sites are numbered by element in the order of the structure's list, and are given only where an element's atoms differ by 0.05 e or more.", "A Bader charge is not an oxidation state: in a salt it's usually smaller, and in an alloy it also counts how the atoms share the space.", "Our own script averages the atoms' charges, and gives any maximum of the density on a bond between two like atoms of a non-metal or metalloid to those atoms.", "Electrons between the atoms, as in an electride, count as an atom's unless the density has a maximum there."], "values": {"mean_charges_e": {"Zr": 1.57, "Ni": -1.2, "N": -1.94}, "charges_of_unlike_sites_e": {"Zr1": 1.6, "Zr2": 1.55}, "mean_basin_volumes_Å3": {"Zr": 14.0, "Ni": 17.5, "N": 12.4}}, "structure": {"cell": {"a": 3.252, "b": 15.837, "c": 4.496}, "sites": [["Zr", "4c", 0, 0.0891, 0.25], ["Zr", "4c", 0, 0.2948, 0.25], ["Ni", "4c", 0, 0.4613, 0.25], ["N", "4c", 0, 0.6961, 0.25]], "relaxed_in": "r²SCAN", "starting_structure": "a guess, made by putting other elements into a structure that a learned potential had relaxed, and scaling its cell"}, "ground_state": {"method": "r²SCAN", "program": "our DFT code", "energy_above_hull_meV_per_atom": 89, "magnetic_order": "none"}, "run_times": {"this_property": ["Our DFT code, r²SCAN single point with Bader charges (8 atoms, 900 k-points): 58 s on 4 vCPUs (Intel Xeon)."]}}